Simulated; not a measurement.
{"material": "F-43m AlSb(110) on Pm-3m Ca₃BiN(110)", "family": "junctions of semiconductors and insulators", "design": {"substrate": "Ca3BiN", "film": "AlSb", "fit": 1}, "method": "One abrupt interface between two stoichiometric slabs in vacuum, at 0 K, with the film strained to the substrate. Indices are on the axes of each space group's standard setting. Each crystal was relaxed beforehand in r²SCAN+rVV10 in VASP. The learned potential PET-MAD ranked its faces and endings, and with D3 chose the arrangement, and but for magnetic metals and some other magnets set the film's thinning and inner displacements and each slab's far face, which DFT holds as they are. r²SCAN+rVV10 in our DFT code (PAW, 480 eV, dipole correction) relaxed up to 6 Å on each side of the interface, and the same atoms of each slab alone, for up to three pairs of endings. The values are those of the pair with the highest work of separation less the cost of its two cuts, which is the potential's less what the bare slabs gain in DFT. Band edges are those of the unstrained bulk crystals in HSE06, plus any spin–orbit shift, lined up by the atoms' potentials in each slab's middle, and followed to the interface along any field there. The spin–orbit shifts of Ca₃BiN are HSE06's own, on that build. They're how far the whole zone's edges move, against the mean potential, when the coupling is turned on. The spin–orbit shifts of AlSb are from r²SCAN in VASP.", "check_against_measurements": {"summary": "The valence offsets were compared with published measurements on 103 pairs, whatever face was measured, and the conduction offsets on 40, many of them derived from measured gaps. They were 0.91 and 0.93 eV off (root mean square). Half of the valence offsets were within 0.38 eV, but 19 missed by over 1 eV, and the worst by 3.9 eV. Sorted afterwards, those with a face that is said to be made neutral by a partly filled plane, or with a warning of a field, did no better than predicting no change, and those with a gap of over 6 eV were about 1.2 eV off. The work and the dipole are unchecked. About a fifth of the library was added after this comparison: most of its magnets, ordered alloys and semimetals, every crystal of over 24 atoms, and those with Pr, Nd or a noble gas.", "properties": {"valence offset": {"bar": "missed, with a mean error in a change of 0.92 eV, against a bar of 0.35 and 1.76 for predicting no change", "least_change_taken_as_resolved": "0.95 eV"}, "conduction offset": {"bar": "missed, with a mean error in a change of 0.70 eV, against a bar of 0.35 and 1.42 for predicting no change", "least_change_taken_as_resolved": "0.95 eV"}}}, "known_limit": "Our DFT code often warns that a k-mesh, which is shifted off Γ, lacks the crystal's symmetry. For 107 bulk crystals with that warning, the HSE06 gaps were within 0.1 eV of VASP's. Its effect on the slabs is untested.", "warnings": ["Nothing tests how far the two crystals would react in time, or whether this interface could be grown. Other faces, endings or oxygen contents can give very different values."], "caution": "Some of these results are doubtful; see the notes after them.", "substrate": {"formula": "Ca3BiN", "space_group": "Pm-3m", "lattice_lengths_A": [4.877, 4.877, 4.877], "face": "(110)", "cells_in_the_ending": 1, "outer_planes_before_relaxing": "Ca, CaBiN at 1.7 Å (the cut goes through a plane of Ca₂, and leaves it partly filled, with Ca)", "on_the_relaxed_bare_face": "each element's outermost atom lies at a depth of 0.0 Å for Ca, 1.3 Å for Bi and 1.4 Å for N", "hse06_gap_eV": 0.6, "r2scan_rvv10_gap_without_spin_orbit_coupling_eV": 0.7, "spin_orbit_coupling_included": true, "bare_ionisation_energy_eV": 1.72, "bare_electron_affinity_eV": 1.12}, "film": {"formula": "AlSb", "space_group": "F-43m", "lattice_lengths_A": [6.165, 6.165, 6.165], "face": "(110)", "cells_in_the_ending": 1, "outer_planes_before_relaxing": "AlSb, AlSb at 2.2 Å", "on_the_relaxed_bare_face": "each element's outermost atom lies at a depth of 0.0 Å for Sb and 0.8 Å for Al", "note": "The lattice lengths are the unstrained crystal's, and the bare levels the strained film's.", "hse06_gap_eV": 1.55, "r2scan_rvv10_gap_without_spin_orbit_coupling_eV": 1.45, "spin_orbit_coupling_included": true, "bare_ionisation_energy_eV": 4.93, "bare_electron_affinity_eV": 3.37}, "fit": "4 cells of AlSb(110) on 3 of Ca₃BiN(110), with [1-10] along [1-11], in 100.9 Å² and 193 atoms; the film is strained by −3.1% and −3.1% in the plane and +2.3% along its normal", "values": {"valence_offset_eV": null, "conduction_offset_eV": null, "work_of_separation_J_per_m2": 0.58, "shortest_distance_across_A": 3.0, "interface_dipole_eV": null, "alignment": null}, "standard_errors": {}, "definitions": {"valence_offset_eV": "The film's valence edge less the substrate's.", "conduction_offset_eV": "The film's conduction edge less the substrate's.", "work_of_separation_J_per_m2": "The energy to part the interface into two relaxed slabs, with the film still strained.", "shortest_distance_across_A": "The shortest distance between an atom of the substrate and one of the film.", "interface_dipole_eV": "How far joining raises the film's levels against the substrate's, from where a common vacuum level puts them."}, "search": ["the learned potential PET-MAD, with D3's dispersion, relaxed 32 placings, and has a work of separation of 0.65 J/m² for this one", "Ca₃BiN ends, before relaxing and in one cell of its face, in Ca, CaBiN at 1.7 Å (the cut goes through a plane of Ca₂, and leaves it partly filled, with Ca)", "AlSb ends, before relaxing and in one cell of its face, in AlSb, AlSb at 2.2 Å"], "other_endings": [], "bonding": "shortest distance across 3.00 Å (Sb–Ca, the film's atom first); contacts within 1.17 times their covalent radii and 0.7 Å of both atoms' shortest: Sb–Ca 5.9 per nm² at 3.00–3.57 Å, Al–Bi 1.0 per nm² at 3.09 Å, Al–Ca 3.0 per nm² at 3.25–3.42 Å", "structure": {"cell_A": [[4.877, 6.897, 0.0], [-9.754, 6.897, 0.0], [0.0, 0.0, 61.44]], "symbols": "Ca Ca Bi N Ca Ca Ca Bi N Ca Ca Ca Bi N Ca Ca Ca Bi N Ca Ca Ca Bi N Ca Ca Ca Bi N Ca Ca Ca Bi N Ca Ca Ca Bi N Ca Ca Ca Bi N Ca Ca Ca Bi N Ca Ca Ca Bi N Ca Ca Ca Bi N Ca Ca Ca Bi N Ca Ca Ca Bi N Ca Ca Ca Bi N Ca Ca Ca Bi N Ca Ca Ca Bi N Ca Ca Ca Bi N Ca Ca Ca Bi N Ca Ca Ca Bi N Ca Ca Ca Bi N Ca Al Sb Al Sb Al Sb Al Sb Al Sb Al Sb Al Sb Al Sb Al Sb Al Sb Al Sb Al Sb Al Sb Al Sb Al Sb Al Sb Al Sb Al Sb Al Sb Al Sb Al Sb Al Sb Al Sb Al Sb Al Sb Al Sb Al Sb Al Sb Al Sb Al Sb Al Sb Al Sb Al Sb Al Sb Al Sb Al Sb Al Sb Al Sb Al Sb Al Sb Al Sb Al Sb Al Sb Al Sb", "substrate_atoms": 105, "positions_from_the_learned_potential_A": [[-7.32, 5.34, 6.55], [-4.88, 10.18, 7.86], [-4.88, 6.81, 7.9], [-2.44, 10.5, 7.9], [-2.44, 8.52, 9.43], [-2.44, 11.99, 9.74], [-4.88, 6.91, 11.32], [-4.88, 10.29, 11.33], [-2.44, 6.9, 11.34], [-2.44, 12.07, 13.03], [-2.44, 8.62, 13.03], [-4.88, 10.35, 14.75], [-4.88, 6.9, 14.75], [-2.44, 10.35, 14.75], [-2.44, 8.62, 16.47], [-7.32, 5.17, 16.47], [-4.88, 6.9, 18.2], [-4.88, 10.35, 18.2], [-2.44, 6.9, 18.2], [-2.44, 12.07, 19.92], [-2.44, 8.62, 19.92], [-4.88, 10.35, 21.65], [-4.88, 6.9, 21.65], [-2.44, 10.35, 21.65], [-2.44, 8.62, 23.37], [-2.44, 12.07, 23.37], [-4.89, 6.93, 25.07], [-4.89, 10.33, 25.04], [-2.44, 6.9, 24.99], [-2.43, 12.0, 26.71], [-2.45, 8.54, 26.95], [-4.82, 10.17, 28.79], [-4.9, 6.85, 28.29], [-2.4, 10.44, 28.41], [-7.07, 5.16, 29.96], [2.44, 5.34, 6.55], [0.0, 3.28, 7.86], [-4.88, 13.71, 7.9], [2.43, 3.6, 7.9], [-7.31, 8.52, 9.43], [2.44, 5.09, 9.74], [0.0, 0.01, 11.32], [-0.0, 3.4, 11.33], [-7.32, 6.9, 11.34], [2.44, 5.17, 13.03], [-7.32, 8.62, 13.03], [0.0, 3.45, 14.75], [0.0, 0.0, 14.75], [2.44, 3.45, 14.75], [-7.32, 8.62, 16.47], [2.44, 5.17, 16.47], [0.0, 0.0, 18.2], [-0.0, 3.45, 18.2], [-7.32, 6.9, 18.2], [2.44, 5.17, 19.92], [-7.32, 8.62, 19.92], [-0.0, 3.45, 21.65], [0.0, 0.0, 21.65], [2.44, 3.45, 21.65], [-7.32, 8.62, 23.37], [2.44, 5.17, 23.37], [-9.74, 6.9, 25.12], [0.01, 3.39, 25.04], [-7.33, 6.9, 25.02], [2.43, 5.09, 26.77], [-7.34, 8.58, 27.06], [-0.08, 3.29, 28.84], [-4.83, 13.71, 28.55], [2.43, 3.62, 28.59], [2.43, 5.36, 30.06], [-2.44, 5.34, 6.55], [0.0, 10.18, 7.86], [-0.0, 6.81, 7.9], [-2.44, 3.6, 7.9], [2.44, 8.52, 9.43], [-2.44, 5.09, 9.74], [0.0, 6.91, 11.32], [-0.0, 10.29, 11.33], [2.44, 6.9, 11.34], [-2.44, 5.17, 13.03], [-2.44, 1.72, 13.03], [-4.88, 3.45, 14.75], [-0.0, 6.9, 14.75], [-2.44, 3.45, 14.75], [-2.44, 1.72, 16.47], [-2.44, 5.17, 16.47], [-0.0, 6.9, 18.2], [-4.88, 3.45, 18.2], [2.44, 6.9, 18.2], [-2.44, 5.17, 19.92], [-2.44, 1.72, 19.92], [-4.88, 3.45, 21.65], [0.0, 6.9, 21.65], [-2.44, 3.45, 21.65], [-2.44, 1.72, 23.37], [-2.44, 5.17, 23.37], [0.01, 6.91, 25.08], [-0.0, 10.3, 25.01], [2.45, 6.89, 25.04], [-2.44, 5.07, 26.64], [2.48, 8.52, 26.98], [0.03, 10.05, 28.64], [-0.03, 6.76, 28.37], [-2.46, 3.57, 28.4], [-2.62, 5.35, 29.82], [-1.3, 6.43, 54.05], [0.95, 7.42, 54.89], [1.91, 6.75, 52.49], [1.97, 4.12, 52.32], [-1.7, 6.72, 50.12], [0.79, 7.55, 50.18], [1.94, 6.74, 47.93], [1.98, 4.12, 47.93], [-1.72, 6.74, 45.7], [0.76, 7.57, 45.7], [1.94, 6.74, 43.47], [1.98, 4.12, 43.47], [-1.72, 6.74, 41.24], [0.76, 7.57, 41.24], [1.94, 6.74, 39.01], [1.98, 4.12, 39.01], [-1.75, 6.76, 36.79], [0.75, 7.56, 36.79], [1.86, 6.88, 34.48], [1.91, 4.23, 34.71], [-1.1, 6.41, 32.89], [1.02, 7.63, 32.07], [-6.18, 9.88, 54.05], [-3.92, 10.87, 54.89], [-2.97, 10.2, 52.49], [-2.9, 7.57, 52.32], [-6.58, 10.17, 50.12], [-4.09, 11.0, 50.18], [-2.94, 10.18, 47.93], [-2.9, 7.57, 47.93], [-6.6, 10.18, 45.7], [-4.12, 11.01, 45.7], [-2.94, 10.18, 43.47], [-2.9, 7.57, 43.47], [-6.6, 10.18, 41.24], [-4.12, 11.01, 41.24], [-2.94, 10.18, 39.01], [-2.9, 7.57, 39.01], [-6.55, 10.18, 36.83], [-4.05, 10.98, 36.72], [-2.88, 10.16, 34.45], [-2.88, 7.53, 34.5], [-6.38, 9.84, 33.03], [-4.18, 10.93, 32.17], [-3.74, 2.98, 54.05], [-1.49, 3.97, 54.89], [-0.53, 3.3, 52.49], [-0.46, 0.67, 52.32], [-4.14, 3.27, 50.12], [-1.65, 4.1, 50.18], [-0.5, 3.29, 47.93], [-0.46, 0.67, 47.93], [-4.16, 3.29, 45.7], [-1.68, 4.12, 45.7], [-0.5, 3.29, 43.47], [-0.46, 0.67, 43.47], [-4.16, 3.29, 41.24], [-1.68, 4.12, 41.24], [-0.5, 3.29, 39.01], [-0.46, 0.67, 39.01], [-4.21, 3.28, 36.76], [-1.73, 4.14, 36.81], [-0.54, 3.31, 34.6], [-0.5, 0.7, 34.71], [-4.17, 3.46, 31.97], [-1.38, 3.9, 32.19], [-8.62, 6.43, 54.05], [-6.36, 7.42, 54.89], [-5.4, 6.75, 52.49], [-5.34, 4.12, 52.32], [-9.02, 6.72, 50.12], [-6.53, 7.55, 50.18], [-5.38, 6.74, 47.93], [-5.33, 4.12, 47.93], [-9.04, 6.74, 45.7], [-6.55, 7.57, 45.7], [-5.38, 6.74, 43.47], [-5.33, 4.12, 43.47], [-9.04, 6.74, 41.24], [-6.55, 7.57, 41.24], [-5.38, 6.74, 39.01], [-5.33, 4.12, 39.01], [-8.98, 6.7, 36.85], [-6.51, 7.56, 36.74], [-5.37, 6.63, 34.51], [-5.24, 4.02, 34.43], [-8.78, 6.56, 32.85], [-6.42, 7.43, 32.16]], "relaxed_positions_A": [[-7.32, 5.34, 6.55], [-4.88, 10.18, 7.86], [-4.88, 6.81, 7.9], [-2.44, 10.5, 7.9], [-2.44, 8.52, 9.43], [-2.44, 11.99, 9.74], [-4.88, 6.91, 11.32], [-4.88, 10.29, 11.33], [-2.44, 6.9, 11.34], [-2.44, 12.07, 13.03], [-2.44, 8.62, 13.03], [-4.88, 10.35, 14.75], [-4.88, 6.9, 14.75], [-2.44, 10.35, 14.75], [-2.44, 8.62, 16.47], [-7.32, 5.17, 16.47], [-4.88, 6.9, 18.2], [-4.88, 10.35, 18.2], [-2.44, 6.9, 18.2], [-2.44, 12.07, 19.92], [-2.44, 8.62, 19.92], [-4.88, 10.35, 21.65], [-4.88, 6.9, 21.65], [-2.44, 10.35, 21.65], [-2.44, 8.62, 23.37], [-2.44, 12.07, 23.37], [-4.89, 6.92, 25.08], [-4.88, 10.34, 25.1], [-2.43, 6.89, 25.01], [-2.42, 11.99, 26.78], [-2.45, 8.53, 26.95], [-4.79, 10.12, 28.9], [-4.89, 6.79, 28.28], [-2.36, 10.38, 28.42], [-6.9, 4.97, 30.12], [2.44, 5.34, 6.55], [0.0, 3.28, 7.86], [-4.88, 13.71, 7.9], [2.43, 3.6, 7.9], [-7.31, 8.52, 9.43], [2.44, 5.09, 9.74], [0.0, 0.01, 11.32], [-0.0, 3.4, 11.33], [-7.32, 6.9, 11.34], [2.44, 5.17, 13.03], [-7.32, 8.62, 13.03], [0.0, 3.45, 14.75], [0.0, 0.0, 14.75], [2.44, 3.45, 14.75], [-7.32, 8.62, 16.47], [2.44, 5.17, 16.47], [0.0, 0.0, 18.2], [0.0, 3.45, 18.2], [-7.32, 6.9, 18.2], [2.44, 5.17, 19.92], [-7.32, 8.62, 19.92], [0.0, 3.45, 21.65], [0.0, 0.0, 21.65], [2.44, 3.45, 21.65], [-7.32, 8.62, 23.37], [2.44, 5.17, 23.37], [-9.74, 6.9, 25.08], [0.03, 3.4, 25.08], [-7.35, 6.89, 25.08], [2.44, 5.07, 26.81], [-7.32, 8.58, 27.09], [-0.06, 3.31, 28.9], [-4.76, 13.73, 28.95], [2.45, 3.6, 28.61], [2.41, 5.32, 30.15], [-2.44, 5.34, 6.55], [0.0, 10.18, 7.86], [-0.0, 6.81, 7.9], [-2.44, 3.6, 7.9], [2.44, 8.52, 9.43], [-2.44, 5.09, 9.74], [0.0, 6.91, 11.32], [-0.0, 10.29, 11.33], [2.44, 6.9, 11.34], [-2.44, 5.17, 13.03], [-2.44, 1.72, 13.03], [-4.88, 3.45, 14.75], [0.0, 6.9, 14.75], [-2.44, 3.45, 14.75], [-2.44, 1.72, 16.47], [-2.44, 5.17, 16.47], [0.0, 6.9, 18.2], [-4.88, 3.45, 18.2], [2.44, 6.9, 18.2], [-2.44, 5.17, 19.92], [-2.44, 1.72, 19.92], [-4.88, 3.45, 21.65], [0.0, 6.9, 21.65], [-2.44, 3.45, 21.65], [-2.44, 1.72, 23.37], [-2.44, 5.17, 23.37], [0.02, 6.92, 25.09], [0.01, 10.31, 25.03], [2.48, 6.88, 25.1], [-2.42, 5.06, 26.64], [2.51, 8.52, 27.0], [0.08, 10.03, 28.6], [0.0, 6.72, 28.35], [-2.43, 3.56, 28.38], [-2.61, 5.37, 29.81], [-1.34, 6.44, 53.96], [0.91, 7.43, 54.81], [1.87, 6.76, 52.4], [1.94, 4.13, 52.23], [-1.74, 6.73, 50.03], [0.75, 7.56, 50.09], [1.9, 6.74, 47.84], [1.94, 4.13, 47.84], [-1.76, 6.74, 45.61], [0.72, 7.57, 45.61], [1.9, 6.74, 43.38], [1.94, 4.13, 43.38], [-1.76, 6.74, 41.15], [0.72, 7.57, 41.15], [1.9, 6.74, 38.92], [1.94, 4.13, 38.92], [-1.77, 6.76, 36.69], [0.72, 7.58, 36.7], [1.88, 6.89, 34.41], [1.88, 4.23, 34.62], [-1.17, 6.44, 32.83], [0.97, 7.63, 32.0], [-6.22, 9.88, 53.96], [-3.96, 10.88, 54.81], [-3.0, 10.21, 52.4], [-2.94, 7.58, 52.23], [-6.62, 10.18, 50.03], [-4.13, 11.01, 50.09], [-2.98, 10.19, 47.84], [-2.93, 7.57, 47.84], [-6.64, 10.19, 45.61], [-4.15, 11.02, 45.61], [-2.98, 10.19, 43.38], [-2.93, 7.57, 43.38], [-6.64, 10.19, 41.15], [-4.15, 11.02, 41.15], [-2.98, 10.19, 38.92], [-2.93, 7.57, 38.92], [-6.58, 10.18, 36.74], [-4.09, 11.01, 36.66], [-2.95, 10.2, 34.38], [-2.96, 7.55, 34.43], [-6.46, 9.87, 32.85], [-4.24, 10.98, 32.11], [-3.78, 2.99, 53.96], [-1.52, 3.98, 54.81], [-0.56, 3.31, 52.4], [-0.5, 0.68, 52.23], [-4.18, 3.28, 50.03], [-1.69, 4.11, 50.09], [-0.54, 3.3, 47.84], [-0.5, 0.68, 47.84], [-4.2, 3.3, 45.61], [-1.71, 4.13, 45.61], [-0.54, 3.3, 43.38], [-0.5, 0.68, 43.38], [-4.2, 3.3, 41.15], [-1.71, 4.13, 41.15], [-0.54, 3.3, 38.92], [-0.5, 0.68, 38.92], [-4.26, 3.31, 36.66], [-1.77, 4.13, 36.72], [-0.55, 3.25, 34.55], [-0.45, 0.65, 34.37], [-4.18, 3.44, 31.91], [-1.41, 3.91, 32.15], [-8.66, 6.44, 53.96], [-6.4, 7.43, 54.81], [-5.44, 6.76, 52.4], [-5.38, 4.13, 52.23], [-9.05, 6.73, 50.03], [-6.57, 7.56, 50.09], [-5.42, 6.74, 47.84], [-5.37, 4.13, 47.84], [-9.07, 6.74, 45.61], [-6.59, 7.57, 45.61], [-5.42, 6.74, 43.38], [-5.37, 4.13, 43.38], [-9.07, 6.74, 41.15], [-6.59, 7.57, 41.15], [-5.42, 6.74, 38.92], [-5.37, 4.13, 38.92], [-9.07, 6.74, 36.66], [-6.57, 7.56, 36.67], [-5.48, 6.68, 34.4], [-5.3, 4.06, 34.33], [-9.11, 6.78, 32.0], [-6.5, 7.46, 32.04]], "largest_force_eV_per_A": 0.059}, "notes_on_the_results": {"warnings": ["Ca₃BiN's bare levels, and so the dipole, are those of its partly filled plane, and may be far from a real surface's. So may the line-up, where the crystals hardly bond.", "The joined cell has next to no gap in r²SCAN, so the offsets depend on how the states there are filled.", "The comparison with measurements had no search of the whole zone, and took every spin–orbit shift from r²SCAN, so it doesn't test how the edges of Ca₃BiN are found here."], "why_null": "Values of valence_offset_eV, conduction_offset_eV, interface_dipole_eV and alignment that aren't known to be sound are left out."}, "run_times": ["structure search with the learned potential PET-MAD and D3 (193 atoms): 306 s on 16 vCPUs (AMD EPYC).", "r²SCAN+rVV10 potentials and edges of a bulk crystal in our DFT code, 2 runs (2 to 5 atoms): 5 to 8 s each on 16 vCPUs (AMD EPYC).", "HSE06 band edges of a bulk crystal in our DFT code, 2 runs (2 to 5 atoms): 7 to 15 s each on 16 vCPUs (AMD EPYC).", "r²SCAN+rVV10 relaxation of a slab in our DFT code, 3 runs (88 to 193 atoms): 78 to 881 s each on 16 vCPUs (AMD EPYC, Intel Xeon).", "r²SCAN+rVV10 single point of a slab in our DFT code, 3 runs (88 to 193 atoms): 96 to 782 s each on 16 vCPUs (AMD EPYC, Intel Xeon).", "HSE06 band edges of Ca₃BiN, at listed points and over the zone, in our DFT code (5 atoms): 8 s on 16 vCPUs (AMD EPYC).", "HSE06 band edges of Ca₃BiN over the zone, without and with spin–orbit coupling, each started from r²SCAN, in our DFT code (5 atoms): 58 s on 16 vCPUs (Intel Xeon).", "HSE06 band edges of AlSb, at listed points and over the zone, in our DFT code (2 atoms): 10 s on 16 vCPUs (AMD EPYC)."]}